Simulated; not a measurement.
{"material": "Im-3m W(110) on R-3m CdCN₂(01-12)", "family": "metals on semiconductors and insulators", "design": {"substrate": "CdCN2", "film": "W", "fit": 1}, "method": "One abrupt interface between two stoichiometric slabs in vacuum, at 0 K, with the film strained to the substrate. Indices are on the axes of each space group's standard setting. Each crystal was relaxed beforehand in r²SCAN+rVV10 in VASP. The learned potential PET-MAD ranked its faces and endings, and with D3 chose the arrangement, and but for magnetic metals and some other magnets set the film's thinning and inner displacements and each slab's far face, which DFT holds as they are. r²SCAN+rVV10 in our DFT code (PAW, 480 eV, dipole correction) relaxed up to 6 Å on each side of the interface, and the same atoms of each slab alone, for up to three pairs of endings. The values are those of the pair with the highest work of separation less the cost of its two cuts, which is the potential's less what the bare slabs gain in DFT. Band edges are those of the unstrained bulk crystals in HSE06, plus any spin–orbit shift from r²SCAN in VASP, lined up by the atoms' potentials in each slab's middle, and followed to the interface along any field there.", "check_against_measurements": {"summary": "The barriers were compared with published measurements on 249 pairs, whatever face was measured and with a pair's two barriers related by its measured gap, and were 0.45 eV off for electrons and 0.53 for holes (root mean square), with the largest misses on wide gaps. Their differences between two substrates under one metal beat predicting none, though for electrons only narrowly without the gaps of over 5 eV, but those between two metals on one substrate didn't: they were 0.44 eV off against 0.38, though 70% of those measured at 0.2 eV or more had the right sign. The works were compared with those of 62 pairs, mostly from liquid drops on ceramics or glass and then raised by 28% (the median by which the solid metals' calculated surface energies exceed their liquids' measured surface tensions), and were 0.76 J/m² too high on average, most of all on nitrides, SiC and diamond, and their differences were worse than predicting none (1.04 against 0.54 J/m²). The dipole is unchecked. Where two metals' barriers were calculated to differ by 0.65 eV or more, the measured difference was typically a third of that, so a ranking of metals is the calculation's, and may not hold in real contacts. The 25 electron barriers that were calculated at 0.6 eV or less, with 1.5 eV or more for holes, were 0.5 eV too low on average. About a fifth of the library was added after this comparison: most of its magnets, ordered alloys and semimetals, every crystal of over 24 atoms, and those with Pr, Nd or a noble gas. Eleven electron barriers with those metals, seven of them Cr's, were then 0.77 eV off, or 0.43 without Cr on BN, which was 2.2 eV too low. Three more were stopped unfinished.", "properties": {"electron barrier": {"bar": "missed, with an error in a change of substrate of 0.63 eV, against a bar of 0.40 and 1.31 for predicting no change", "least_change_taken_as_resolved": "0.65 eV"}, "hole barrier": {"bar": "missed, with an error in a change of substrate of 0.80 eV, against a bar of 0.40 and 1.71 for predicting no change", "least_change_taken_as_resolved": "0.8 eV"}}, "failed": {"a barrier's change between two metals on one substrate": "an error of 0.44 eV, against a bar of 0.40 and 0.38 for predicting no change", "work of separation": "an error in a change of 1.04 J/m², against a bar of 0.45 and 0.54 for predicting no change"}}, "warnings": ["Nothing tests how far the two crystals would react in time, or whether this interface could be grown. Other faces, endings or oxygen contents can give very different values."], "caution": "Some of these results are doubtful; see the notes after them.", "substrate": {"formula": "CdCN2", "space_group": "R-3m", "lattice_lengths_A": [3.533, 3.533, 14.586], "face": "(01-12)", "cells_in_the_ending": 1, "outer_planes_before_relaxing": "N, CdC at 0.5 Å, N at 1.0 Å, N at 2.8 Å", "on_the_relaxed_bare_face": "each element's outermost atom lies at a depth of 0.0 Å for N, 0.3 Å for C and 0.4 Å for Cd", "hse06_gap_eV": 3.6, "r2scan_rvv10_gap_without_spin_orbit_coupling_eV": 2.73, "spin_orbit_coupling_included": true, "bare_ionisation_energy_eV": 5.7, "bare_electron_affinity_eV": 2.11}, "film": {"formula": "W", "space_group": "Im-3m", "lattice_lengths_A": [3.159, 3.159, 3.159], "face": "(110)", "cells_in_the_ending": 1, "outer_planes_before_relaxing": "W, W at 2.2 Å", "note": "The lattice lengths are the unstrained crystal's, and the bare levels the strained film's.", "bare_work_function_eV": 5.03}, "fit": "8 cells of W(110) on 3 of CdCN₂(01-12), with [001] along [20-2-1], in 55.9 Å² and 132 atoms; the film is strained by +2.2% and −3.1% in the plane and +0.4% along its normal", "values": {"electron_barrier_eV": 0.92, "hole_barrier_eV": 2.68, "work_of_separation_J_per_m2": 1.82, "shortest_distance_across_A": 2.08, "interface_dipole_eV": 2.0}, "standard_errors": {}, "definitions": {"electron_barrier_eV": "The substrate's conduction edge less the Fermi level.", "hole_barrier_eV": "The Fermi level less the substrate's valence edge.", "work_of_separation_J_per_m2": "The energy to part the interface into two relaxed slabs, with the film still strained.", "shortest_distance_across_A": "The shortest distance between an atom of the substrate and one of the film.", "interface_dipole_eV": "How far joining raises the film's levels against the substrate's, from where a common vacuum level puts them."}, "search": ["the learned potential PET-MAD, with D3's dispersion, relaxed 32 placings, and has a work of separation of 1.76 J/m² for this one", "CdCN₂ ends, before relaxing and in one cell of its face, in N, CdC at 0.5 Å, N at 1.0 Å, N at 2.8 Å"], "other_endings": [], "bonding": "shortest distance across 2.08 Å (W–N, the film's atom first); contacts within 1.17 times their covalent radii and 0.7 Å of both atoms' shortest: W–N 17.9 per nm² at 2.08–2.38 Å, W–C 7.2 per nm² at 2.17–2.62 Å, W–Cd 1.8 per nm² at 2.81 Å", "structure": {"cell_A": [[3.533, 5.273, 0.0], [-7.066, 5.273, 0.0], [0.0, 0.0, 44.8]], "symbols": "N Cd C N N Cd C N N Cd C N N Cd C N N Cd C N N Cd C N N Cd C N N Cd C N N Cd C N N Cd C N N Cd C N N Cd C N N Cd C N N Cd C N N Cd C N N Cd C N N Cd C N N Cd C N N Cd C N N Cd C N N Cd C N W W W W W W W W W W W W W W W W W W W W W W W W W W W W W W W W W W W W W W W W W W W W W W W W", "substrate_atoms": 84, "positions_from_the_learned_potential_A": [[-1.76, 7.15, 6.93], [-3.53, 8.54, 7.33], [-1.76, 5.98, 7.24], [-5.3, 4.78, 7.58], [-3.53, 3.13, 9.68], [-5.3, 4.62, 10.02], [-3.53, 7.25, 10.09], [-3.53, 6.09, 10.5], [-5.3, 4.31, 12.38], [-3.53, 5.81, 12.85], [-1.77, 8.45, 12.85], [-1.77, 7.31, 13.33], [-0.0, 5.49, 15.2], [-1.77, 6.99, 15.68], [-3.53, 9.63, 15.68], [-3.53, 8.5, 16.15], [-1.77, 6.68, 18.02], [-3.53, 8.18, 18.5], [-1.77, 5.54, 18.5], [-5.3, 4.41, 18.97], [-0.04, 7.91, 20.96], [-5.26, 4.24, 21.25], [-3.5, 6.81, 21.41], [-3.6, 5.72, 22.0], [-5.22, 4.32, 24.94], [-3.39, 5.82, 24.28], [-1.3, 8.37, 25.35], [-1.16, 7.12, 24.92], [-5.3, 7.15, 6.93], [0.0, 3.27, 7.33], [-5.3, 5.98, 7.24], [1.77, 4.78, 7.58], [-3.53, 8.4, 9.68], [1.77, 4.62, 10.02], [-0.0, 1.98, 10.09], [0.0, 0.82, 10.5], [1.77, 4.31, 12.38], [0.0, 0.54, 12.85], [1.77, 3.17, 12.85], [-5.3, 7.31, 13.33], [-3.53, 5.49, 15.2], [-5.3, 6.99, 15.68], [-0.0, 4.36, 15.68], [0.0, 3.22, 16.15], [-5.3, 6.68, 18.02], [-0.0, 2.91, 18.5], [-5.3, 5.54, 18.5], [1.77, 4.41, 18.97], [-3.4, 7.88, 20.84], [1.75, 4.09, 21.18], [-0.08, 1.38, 21.43], [-0.01, 0.27, 22.0], [1.75, 2.92, 23.09], [3.2, 5.15, 24.16], [1.38, 2.67, 24.18], [1.08, 2.52, 25.41], [-1.76, 1.88, 6.93], [-3.53, 3.27, 7.33], [1.77, 5.98, 7.24], [-1.76, 4.78, 7.58], [-0.0, 3.13, 9.68], [-1.77, 4.62, 10.02], [-0.0, 7.25, 10.09], [0.0, 6.09, 10.5], [-1.77, 4.31, 12.38], [-0.0, 5.81, 12.85], [-1.77, 3.17, 12.85], [-1.77, 2.04, 13.33], [-0.0, 0.22, 15.2], [-1.77, 1.72, 15.68], [-3.53, 4.36, 15.68], [-3.53, 3.22, 16.15], [-1.77, 1.4, 18.02], [-3.53, 2.91, 18.5], [1.77, 5.54, 18.5], [-1.77, 4.41, 18.97], [-0.13, 2.44, 20.85], [-1.78, 4.19, 21.24], [0.04, 6.79, 21.43], [0.11, 5.63, 21.88], [-1.82, 4.04, 23.5], [0.12, 5.37, 24.13], [-1.77, 3.1, 24.25], [-1.7, 2.13, 25.02], [-3.96, 8.28, 37.87], [-4.84, 6.96, 35.71], [-3.96, 8.27, 33.48], [-4.85, 6.97, 31.24], [-3.96, 8.29, 29.0], [-4.78, 6.98, 26.9], [-0.43, 5.64, 37.87], [-1.31, 4.32, 35.71], [-0.43, 5.64, 33.48], [-1.3, 4.31, 31.23], [-0.43, 5.63, 28.97], [-1.37, 4.37, 26.9], [2.22, 5.64, 37.87], [1.34, 4.32, 35.71], [2.22, 5.64, 33.48], [1.34, 4.33, 31.22], [2.21, 5.64, 28.96], [1.31, 4.35, 26.69], [-5.72, 5.64, 37.87], [-3.08, 9.59, 35.71], [-5.73, 5.64, 33.48], [-3.08, 9.6, 31.24], [-5.74, 5.64, 29.0], [-3.08, 9.64, 26.75], [-1.31, 8.28, 37.87], [-2.19, 6.96, 35.71], [-1.31, 8.27, 33.48], [-2.19, 6.96, 31.25], [-1.3, 8.27, 29.01], [-2.23, 6.96, 26.81], [-2.19, 3.0, 37.87], [0.46, 6.96, 35.71], [-2.19, 3.0, 33.48], [0.46, 6.95, 31.23], [-2.19, 2.98, 28.96], [0.41, 6.98, 26.6], [0.46, 3.0, 37.87], [-0.43, 1.69, 35.71], [0.46, 3.0, 33.48], [-0.43, 1.68, 31.22], [0.45, 2.99, 28.97], [-0.43, 1.69, 26.69], [-3.08, 5.64, 37.87], [-3.96, 4.32, 35.71], [-3.08, 5.64, 33.48], [-3.96, 4.32, 31.24], [-3.08, 5.64, 29.08], [-3.97, 4.37, 26.84]], "relaxed_positions_A": [[-1.76, 7.15, 6.93], [-3.53, 8.54, 7.33], [-1.76, 5.98, 7.24], [-5.3, 4.78, 7.58], [-3.53, 3.13, 9.68], [-5.3, 4.62, 10.02], [-3.53, 7.25, 10.09], [-3.53, 6.09, 10.5], [-5.3, 4.31, 12.38], [-3.53, 5.81, 12.85], [-1.77, 8.45, 12.85], [-1.77, 7.31, 13.33], [0.0, 5.49, 15.2], [-1.77, 6.99, 15.68], [-3.53, 9.63, 15.68], [-3.53, 8.5, 16.15], [-1.77, 6.68, 18.02], [-3.53, 8.18, 18.5], [-1.77, 5.54, 18.5], [-5.3, 4.41, 18.97], [-0.06, 7.92, 20.87], [-5.28, 4.19, 21.35], [-3.5, 6.78, 21.32], [-3.58, 5.69, 21.88], [-5.14, 4.37, 24.94], [-3.31, 5.92, 24.33], [-1.23, 8.43, 25.37], [-0.99, 7.19, 24.95], [-5.3, 7.15, 6.93], [0.0, 3.27, 7.33], [-5.3, 5.98, 7.24], [1.77, 4.78, 7.58], [-3.53, 8.4, 9.68], [1.77, 4.62, 10.02], [-0.0, 1.98, 10.09], [0.0, 0.82, 10.5], [1.77, 4.31, 12.38], [0.0, 0.54, 12.85], [1.77, 3.17, 12.85], [-5.3, 7.31, 13.33], [-3.53, 5.49, 15.2], [-5.3, 6.99, 15.68], [0.0, 4.36, 15.68], [0.0, 3.22, 16.15], [-5.3, 6.68, 18.02], [0.0, 2.91, 18.5], [-5.3, 5.54, 18.5], [1.77, 4.41, 18.97], [-3.41, 7.89, 20.8], [1.75, 4.02, 21.27], [-0.08, 1.35, 21.35], [-0.04, 0.25, 21.92], [1.7, 2.69, 23.09], [3.17, 5.16, 24.2], [1.42, 2.61, 24.23], [1.18, 2.61, 25.48], [-1.76, 1.88, 6.93], [-3.53, 3.27, 7.33], [1.77, 5.98, 7.24], [-1.76, 4.78, 7.58], [-0.0, 3.13, 9.68], [-1.77, 4.62, 10.02], [-0.0, 7.25, 10.09], [0.0, 6.09, 10.5], [-1.77, 4.31, 12.38], [0.0, 5.81, 12.85], [-1.77, 3.17, 12.85], [-1.77, 2.04, 13.33], [0.0, 0.22, 15.2], [-1.77, 1.72, 15.68], [-3.53, 4.36, 15.68], [-3.53, 3.22, 16.15], [-1.77, 1.4, 18.02], [-3.53, 2.91, 18.5], [1.77, 5.54, 18.5], [-1.77, 4.41, 18.97], [-0.13, 2.43, 20.78], [-1.78, 4.14, 21.25], [0.02, 6.76, 21.3], [0.09, 5.61, 21.73], [-1.78, 4.08, 23.45], [0.27, 5.47, 24.12], [-1.65, 3.3, 24.35], [-1.56, 2.59, 25.36], [-3.85, 8.32, 37.91], [-4.73, 7.0, 35.75], [-3.85, 8.32, 33.52], [-4.74, 7.02, 31.28], [-3.86, 8.34, 29.0], [-4.66, 7.01, 26.92], [-0.31, 5.69, 37.91], [-1.2, 4.37, 35.75], [-0.32, 5.68, 33.52], [-1.19, 4.36, 31.28], [-0.32, 5.68, 29.02], [-1.3, 4.38, 26.91], [2.34, 5.69, 37.91], [1.45, 4.37, 35.75], [2.33, 5.68, 33.52], [1.45, 4.37, 31.26], [2.31, 5.7, 29.0], [1.47, 4.47, 26.65], [-5.61, 5.69, 37.91], [-2.96, 9.64, 35.75], [-5.61, 5.68, 33.52], [-2.96, 9.64, 31.28], [-5.63, 5.69, 29.04], [-2.97, 9.72, 26.75], [-1.2, 8.32, 37.91], [-2.08, 7.0, 35.75], [-1.2, 8.32, 33.52], [-2.09, 7.0, 31.28], [-1.2, 8.31, 29.05], [-2.1, 6.99, 26.84], [-2.08, 3.05, 37.91], [0.57, 7.0, 35.75], [-2.08, 3.05, 33.52], [0.57, 7.0, 31.27], [-2.09, 3.04, 29.01], [0.52, 6.99, 26.69], [0.57, 3.05, 37.91], [-0.31, 1.73, 35.75], [0.57, 3.05, 33.52], [-0.32, 1.73, 31.26], [0.56, 3.06, 28.99], [-0.29, 1.74, 26.78], [-2.96, 5.69, 37.91], [-3.85, 4.37, 35.75], [-2.96, 5.68, 33.52], [-3.85, 4.36, 31.28], [-2.97, 5.69, 29.12], [-3.9, 4.43, 26.9]], "largest_force_eV_per_A": 0.071}, "notes_on_the_results": {"known_limit": "Against measurements of liquid metals on crystals with a gap, this method's works of separation did worse than predicting no change. They are those of ideal, clean faces, and can be many times the measured ones, above all on diamond, SiC and nitrides. Our DFT code often warns that a k-mesh, which is shifted off Γ, lacks the crystal's symmetry. For 107 bulk crystals with that warning, the HSE06 gaps were within 0.1 eV of VASP's. Its effect on the slabs is untested. ", "warnings": ["The joined cell has rearranged, moving an atom of N in CdCN₂ by 1.5 Å, and another search could end elsewhere.", "The crystals have begun to react or mix, and the values include that. These atoms have lost at least half of their shortest bonds to their own crystal, and are bonded to the other: 1 Cd of CdCN₂ (from N to W)."]}, "run_times": ["structure search with the learned potential PET-MAD and D3 (132 atoms): 451 s on 16 vCPUs (AMD EPYC).", "r²SCAN+rVV10 potentials and edges of a bulk crystal in our DFT code (4 atoms): 4 s on 16 vCPUs (AMD EPYC).", "HSE06 band edges of a bulk crystal in our DFT code (4 atoms): 6 s on 16 vCPUs (AMD EPYC).", "r²SCAN+rVV10 relaxation of a slab in our DFT code, 4 runs (48 to 132 atoms): 41 to 2,007 s each on 16 vCPUs (AMD EPYC, Intel Xeon).", "r²SCAN+rVV10 single point of a slab in our DFT code, 3 runs (48 to 132 atoms): 56 to 351 s each on 16 vCPUs (AMD EPYC, Intel Xeon)."]}